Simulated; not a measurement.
{"property": "migration barrier, by several methods", "host": "Si", "host_structure": "diamond-cubic", "defect": "interstitial Mn", "charge": 1, "unpaired_electrons": 4, "definition": "The highest point of the lowest path that was found on which the guest can travel without end in at least one direction, counted from the defect's lowest form (a form is a relaxed local minimum), at a fixed charge and spin. As for diffusion in equilibrium, the path needn't pass through that form, though a guest that starts there has to get out of it first. The guest may take a host atom's site while that atom stays beside it (within 3.3 Å for the lowest form, unless the path has a lower one, and about 4.7 Å on the way, or 0.3 Å more in the larger cell). It leaves out the energy to form the defect, and any trapping at others. That path is r²SCAN's, for travel in all three dimensions. A rough first look in r²SCAN tried the charges +2, +1 and 0. This one was taken as the lowest of those over part of the gap. It needn't be the stable one at a given Fermi level.", "in_every_method": "The structures are r²SCAN's, in fixed supercells on the host's r²SCAN lattice, and the other methods' values are at those. A method shares the doubts of those that it builds on. There is no zero-point, thermal or spin–orbit term, and the two functionals have no added dispersion term. The number of unpaired electrons is held. A charged cell has a uniform background, and no correction, which would nearly cancel in a barrier.", "check_against_measurements": "The measured barriers were of guests and vacancies, mostly in silicon, all under 2.1 eV, and none of a halogen. RPA+ and CCSD(T) came no nearer than r²SCAN. The search can miss a lower form or path, which no later method would mend, and a measured barrier can include trapping or be along a harder direction.", "methods": [{"method": "r²SCAN", "program": "dft", "how": "Plane-wave PAW DFT, on the host's r²SCAN lattice, with the supercell fixed and all atoms free. Forms were relaxed from many starts and joined by climbing-image elastic bands, in r²SCAN at 420 eV, in 64 sites with 2×2×2 k-points. The search then went on from its low forms and hops in 216 sites with one mean-value k-point. In all it took 138 relaxations and 77 bands in r²SCAN. r²SCAN's barrier is from single points on the deciding structures, at 520 eV with 2×2×2 k-points. Those runs were made earlier, and aren't among the times below.", "known_error": "It missed 20 measured barriers in covalent semiconductors by 0.11 eV on average (at worst 0.75 too low).", "barrier_eV": 0.62}, {"method": "HSE06", "program": "dft", "how": "r²SCAN's value, plus the change from r²SCAN to HSE06 in self-consistent single points, in 64 sites at 520 eV with 2×2×2 k-points.", "known_error": "It missed 20 measured barriers in covalent semiconductors by 0.14 eV on average (at worst 0.76 too low).", "barrier_eV": 0.62}, {"method": "RPA+ on r²SCAN's orbitals", "program": "dft", "how": "r²SCAN's value, plus the change from r²SCAN to exact exchange with random-phase correlation and a local short-range correction, evaluated once on r²SCAN's orbitals. That is for the whole cell of 64 sites at 500 eV, without the cores' correlation, at the one k-point (½, ½, 0).", "known_error": "It missed 19 measured barriers in covalent semiconductors by 0.11 eV on average (at worst 0.78 too low). Another k-point moved its change by up to 0.24 eV in a test with a small gap, and by 0.03 or less in four others.", "doubts": ["Some of these results are doubtful; see the notes after them."], "barrier_eV": 0.66, "each_run_with_its_scf": ["19.2 minutes on 32 vCPUs, with 17 GiB", "20.1 minutes on 32 vCPUs, with 17 GiB"], "notes_on_the_results": {"doubts": ["r²SCAN's gap at that k-point is only 0.44 eV in one structure, and the RPA is unsure at small gaps."]}}, {"method": "RPA+ on HSE06's orbitals", "program": "dft", "how": "HSE06's value, plus the change from HSE06 to exact exchange with random-phase correlation and a local short-range correction, evaluated once on HSE06's orbitals. That is for the whole cell of 64 sites at 500 eV, without the cores' correlation, at the one k-point (½, ½, 0).", "known_error": "It missed 20 measured barriers in covalent semiconductors by 0.11 eV on average (at worst 0.77 too low). Other k-points moved its change by up to 0.05 eV in five hops in Si and Ge.", "barrier_eV": 0.67, "each_run_with_its_scf": ["11.8 minutes on 32 vCPUs, with 24 GiB", "25.7 minutes on 32 vCPUs, with 24 GiB"]}, {"method": "CCSD(T) embedded in RPA+", "program": "dft", "how": "The value in RPA+ on HSE06's orbitals, plus the change when coupled cluster with singles, doubles and perturbative triples replaces it for 58 electrons on and around 1 Mn and 7 Si, in the same cell and at the same k-point. It keeps about 8 to 11 virtual natural orbitals for each occupied one, with an MP2 correction for more. The rest of the crystal stays in RPA+.", "known_error": "It missed 20 measured barriers in covalent semiconductors by 0.11 eV on average (at worst 0.73 too low). A larger region or more virtual orbitals moved it by up to 0.03 eV in five simple closed-shell hops.", "barrier_eV": 0.73, "each_run_with_its_scf_and_rpa": ["102.8 minutes on 60 vCPUs, with 87 GiB", "40.1 minutes on 60 vCPUs, with 85 GiB"]}], "warnings_in_those_runs": {"correlation_precision": "With these settings, the correlated method runs partly below double precision."}, "structures": {"about": "r²SCAN's places in the smaller cell, in Å, of the atoms near the change, at the minimum and then at the saddle, where like atoms are paired by nearness. The saddle needn't lie beside the minimum, so the arrows needn't show a single hop, and an atom's periodic image may be nearer to the guest than the place that is shown. A star marks CCSD(T)'s region.", "unit_cell_ang": [[5.444, 0.0, 0.0], [0.0, 5.444, 0.0], [0.0, 0.0, 5.444]], "supercell_ang": [[0.0, -10.888, 0.0], [-10.888, 0.0, 0.0], [0.0, 0.0, -10.888]], "atoms": ["Mn* 0.00 0.00 0.00 → -0.66 -0.66 0.65", "Si* -2.70 0.02 -0.02 → -2.80 0.03 -0.04", "Si* 1.47 -1.38 1.37 → 1.47 -1.35 1.35", "Si* -1.39 1.47 1.38 → -1.36 1.51 1.41", "Si* 0.01 -2.69 -0.02 → 0.03 -2.83 -0.11", "Si* -1.39 -1.38 -1.47 → -1.37 -1.42 -1.52", "Si* 0.01 0.02 2.69 → 0.04 0.11 2.83", "Si* 1.40 1.40 -1.40 → 1.36 1.37 -1.37", "Si 0.01 0.01 -2.79 → 0.03 0.01 -2.77", "Si 0.01 2.79 -0.02 → 0.03 2.77 -0.02", "Si 2.80 0.01 -0.02 → 2.78 0.03 -0.03"]}, "run_times": ["r²SCAN single point, in the DFT code, 2 runs (65 atoms): 32 to 34 s each on 16 vCPUs (AMD EPYC).", "HSE06 single point, in the DFT code, 2 runs (65 atoms): 209 to 223 s each on 16 vCPUs (AMD EPYC).", "RPA+ single point, in the DFT code, 4 runs (65 atoms): 710 to 1,546 s each on 32 vCPUs (Intel Xeon).", "CCSD(T) within RPA+ single point, in the DFT code, 2 runs (65 atoms): 2,406 to 6,167 s each on 60 vCPUs (Intel Xeon)."]}